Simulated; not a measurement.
{"film": "amorphous In–Si–Zn oxide (In:Si:Zn = 3:1:2)", "defect": "an oxygen vacancy", "series": "Oxygen vacancies in amorphous In–Si–Zn oxide (In:Si:Zn = 3:1:2), from site to site", "method": "Plane-wave PAW DFT in our DFT code, at the one k-point (¼, ¼, ¼) and at the film's own fixed lattice. r²SCAN found the structures, with the middle of a smooth cutoff at 330 eV in the searches and then at 540 eV. HSE06, DD-PBE0 and HISS are single points at those structures, at 510 eV. DD-PBE0 has 1/ε∞ = 0.282 of exact exchange, by the film's calculated ε∞, and HISS is a double range-separated hybrid. An even number of electrons was relaxed without spin, and then tested for a lower magnetic state in r²SCAN, but in the hybrids only at saddles with a narrow gap. \"HSE06, relaxed\" is no single point, but has each structure converged again in HSE06. At each charge DFT relaxed starting structures about the site, and for a full shell that stayed there a learned potential proposed more. The lowest form at the site was taken, which needn't be the lowest in the cell. Where hops were searched, it then settled, step by step, into any lower minimum that it reaches with its electrons kept, either over less than 0.2 eV or, if that minimum is no hop away, by a way no higher than its lowest hop. Values are for the settled form unless they say otherwise. A vacancy lies at that O site of the perfect film which is left over when all O are matched to those by the least movement, so it can move while trapped electrons stay on some of the same metals. An ionised one often settles at another site, and its main level then includes that move. Annealing, which wasn't done, would let an ionised one find lower sites and the glass close up further about it, and so raise its levels. Where no other start held two electrons, some moved metals or an O by 1 to 3 Å to make room for them, and how fast such a form arises is unknown. A hop moves an O or H by over 1.5 Å to another site, or changes what an H is bonded to. It keeps any trapped electrons at every minimum and saddle on its way, and in r²SCAN has a barrier back of at least 0.15 eV. Its barrier is r²SCAN's highest saddle over the start, with no zero-point energy or correction for images. Where it has several, those within 0.1 eV of that one were tested too, and some lower ones, as where its prefactor is large. Its rate adds the waiting time over any of them that lengthens the wait by a quarter or more in some method. An untested one may still be the slowest. A rate is along that one way, and counts no time in any minimum but the start. A hop's end may fall further. A single hop may be undone, so these aren't the activation energies of diffusion. Climbing-image nudged elastic bands (NEBs) ran towards the likeliest neighbouring minima. A saddle was sought at each hump, and any that converged was relaxed down both sides, until saddles, or NEBs with no hump, joined the two ends, or a few rounds had run. The lowest hops found are given, with each sort of end in turn. Rates are from harmonic transition-state theory with quantum modes and no thermal expansion, times Skodje and Truhlar's tunnelling factor for a parabolic barrier. A prefactor is one saddle's rate divided by exp(−barrier/kT), so it includes the zero-point energy, which the barrier leaves out. Every method's rate has r²SCAN's prefactor, in which any other mode within 15 cm⁻¹ of zero counts as 15. The modes are the whole cell's, at the lower cutoff. Structures and charges are r²SCAN's. A metal counts as bonded to O and to H within 2.65 and 2.45 Å for In, 2.15 and 1.95 Å for Si and 2.5 and 2.25 Å for Zn. A bond to O is broken or made if it passes that by 0.15 Å on both sides. Coordinates are in Å from the O, the vacant site, the H or the middle of two H.", "film's_making": "The film is modelled by 6 cubic and periodic cells of 145 atoms, with no surface and no hydrogen of their own. They're fully oxidised (In at +3, Si at +4, Zn at +2), so no cation dopes them, and they have no carriers. A learned potential cooled each from a melt, at 30 K/ps from 1,900 to 700 K, at no pressure. Its cations began mixed at random, and cells so small can't show whether they would separate. r²SCAN relaxed the cells to zero pressure, though a cube keeps a shear stress, mostly of 1 to 2 GPa, and aged them: it put a vacancy (neutral, and +2) or a proton at each O, or a hydride beside each metal atom, relaxed, undid that and relaxed again, and kept forms that were over 0.04 eV lower with no O–O or metal–metal bond. A wider search can still find lower ones. A sputtered or ALD film isn't made so, and its structure may differ.", "known_errors": "A random sample of defects was repeated, across some tens of amorphous oxides of In or Sn with various other cations. At the same structures, 55 r²SCAN barriers differed in VASP by 0.04 eV (root mean square; 5% of their mean). Against the RPA at the same structures, 227 barriers differed by 14% of their mean in r²SCAN, 8% in HSE06, 7% in DD-PBE0 and 18% in HISS (root mean squares). On average r²SCAN's were 7% lower, and HISS's 7% higher. The following tests are of the same methods in amorphous In–Ga–Zn oxides, and not in this film. At 34 sites r²SCAN's search was repeated with twice the effort and another seed. Of their 50 lowest barriers, 37 stayed within 0.05 eV. The rest moved by a median of 24%, and three several-fold, mostly as the defect began in another form. At the full cutoff and with opposite finite differences, 12 hops' r²SCAN prefactors moved by 0.08 of a decade (root mean square; 20%), but the harmonic approximation itself wasn't tested. Converged again in cells eight times as large, in r²SCAN at the lower cutoff, 61 barriers moved by 0.10 eV (root mean square; 12% of their mean), and most where the defect rearranges the film widely. Nine more had saddles whose filled level lay over r²SCAN's conduction edge or within 0.3 eV of it, and at least four of those ionised. Even with their electrons kept at the defect, the nine fell by 25% on average (17% in HSE06 at those structures), and two by over 75%. ", "lab_check": "Nothing that this method gives for defects in this film has been checked against measurements. Against six measured amorphous oxides with Sn or Mg, HSE06's gaps were on average 31% too narrow, and HISS's and DD-PBE0's 12 and 15% off (root mean squares). What follows is of the same method in oxides of In, Ga and Zn alone. We found no measured barrier or rate that is known to be this defect's, so these values are unchecked. Models of films' anneals and transistors' drift that were built on like calculations have missed their tests against measurements.", "cell": {"atoms": "In30 Si10 Zn20 O85", "side_Å": 12.18, "film's_density_g/cm³": 5.81}, "site": "cell 1, site 136 (In3), an O that was chosen at random, apart from its cell's others", "charges": [{"charge": "+2", "start": {"vacant_O_site_in_the_perfect_film": {"its_metals_(and_how_many_O_each_has)": "In at 2.04 Å (6 O), In at 2.05 Å (6 O), In at 2.20 Å (7 O)", "Bader_charge_e": -1.29, "electron's_potential_energy_over_the_mean_at_O_eV": 1.0}}, "search": "12 relaxations at neighbouring places, 18 NEBs and 18 saddles, after pooling with another search in this cell", "hops": [{"hop": "the vacancy moves", "saddles_on_the_way": 1, "film's_change": {"furthest_move": "O by 1.93 Å", "move_over_0.5_Å": "2 O", "bonds_broken": "2 In–O", "bonds_made": "2 In–O and 1 Zn–O"}, "saddle": {"its_unstable_mode_moves_most": "O", "moving_O's_metals": "In at 2.00 Å (6 O), In at 2.06 Å (6 O)", "atoms_within_3.5_Å_of_the_moving_O_xyz": "O 0.00 0.00 0.00; In -0.95 -1.60 0.74; In -0.33 1.37 -1.50; O -0.14 -0.82 2.60; O 1.73 1.67 -1.52; O 1.29 1.71 1.92; In -0.76 1.38 2.44; In 1.81 -1.86 -1.34; O -0.38 -0.40 -2.89; O -1.93 -1.86 -1.25; O 0.94 -2.81 0.50; O -0.92 3.08 0.02; O -2.47 1.35 -1.60; Si -0.99 -1.86 -2.59; In 2.24 2.57 0.24; In 1.68 -1.85 2.35", "imaginary_wavenumber_cm⁻¹": 183}, "end": {"metals_about_the_emptied_site": "In4"}, "end_over_the_start_eV": {"r²SCAN": 0.43, "HSE06": 0.39, "DD-PBE0": 0.39, "HISS": 0.38, "HSE06, relaxed": 0.39}, "barrier_eV": {"r²SCAN": 0.95, "HSE06": 0.96, "DD-PBE0": 0.97, "HISS": 0.99, "HSE06, relaxed": 0.97}, "barrier's_range_across_methods": {"eV": 0.03, "percent_of_their_mean": 3}, "zero-point_change_eV": -0.01, "rates": {"100 °C": {"prefactor_THz": 11.0, "log10_of_the_rate_per_second": {"r²SCAN": 0.2, "HSE06": 0.0, "DD-PBE0": -0.1, "HISS": -0.3, "HSE06, relaxed": 0.0}, "range_in_decades": 0.4}, "250 °C": {"prefactor_THz": 11.0, "log10_of_the_rate_per_second": {"r²SCAN": 3.9, "HSE06": 3.7, "DD-PBE0": 3.7, "HISS": 3.5, "HSE06, relaxed": 3.7}, "range_in_decades": 0.3}, "400 °C": {"prefactor_THz": 11.0, "log10_of_the_rate_per_second": {"r²SCAN": 5.9, "HSE06": 5.8, "DD-PBE0": 5.8, "HISS": 5.7, "HSE06, relaxed": 5.8}, "range_in_decades": 0.2}}}, {"hop": "the vacancy moves", "saddles_on_the_way": 2, "film's_change": {"furthest_move": "O by 2.44 Å", "move_over_0.5_Å": "8 O, 2 Zn and 2 In", "bonds_broken": "6 In–O and 5 Zn–O", "bonds_made": "5 In–O and 6 Zn–O"}, "saddle": {"its_unstable_mode_moves_most": "O", "moving_O's_metals": "In at 2.01 Å (5 O), In at 2.15 Å (6 O)", "atoms_within_3.5_Å_of_the_moving_O_xyz": "O 0.00 0.00 0.00; In -0.17 -1.27 -1.54; In -0.20 -1.03 1.88; O -0.53 -2.64 0.19; O -0.53 2.54 -1.50; In 1.23 1.71 -2.27; O 0.87 0.54 2.92; O -2.03 -0.12 2.39; O -0.82 2.42 1.84; In -3.07 -0.60 0.67; O 0.32 0.01 -3.27; In 0.23 3.34 0.24; O 1.62 -2.10 2.17; O 2.03 2.74 -0.56", "imaginary_wavenumber_cm⁻¹": 100}, "end": {"metals_about_the_emptied_site": "In3"}, "end_over_the_start_eV": {"r²SCAN": 0.67, "HSE06": 0.58, "DD-PBE0": 0.56, "HISS": 0.48, "HSE06, relaxed": 0.55}, "barrier_eV": {"r²SCAN": 1.14, "HSE06": 1.05, "DD-PBE0": 1.04, "HISS": 0.99, "HSE06, relaxed": 1.03}, "barrier's_range_across_methods": {"eV": 0.15, "percent_of_their_mean": 14}, "zero-point_change_eV": 0.04, "rates": {"100 °C": {"prefactor_THz": 0.73, "log10_of_the_rate_per_second": {"r²SCAN": -3.5, "HSE06": -2.3, "DD-PBE0": -2.2, "HISS": -1.5, "HSE06, relaxed": -2.1}, "range_in_decades": 2.0}, "250 °C": {"prefactor_THz": 0.91, "log10_of_the_rate_per_second": {"r²SCAN": 1.0, "HSE06": 1.9, "DD-PBE0": 1.9, "HISS": 2.4, "HSE06, relaxed": 2.0}, "range_in_decades": 1.4}, "400 °C": {"prefactor_THz": 1.0, "log10_of_the_rate_per_second": {"r²SCAN": 3.5, "HSE06": 4.1, "DD-PBE0": 4.2, "HISS": 4.6, "HSE06, relaxed": 4.3}, "range_in_decades": 1.1}}}, {"hop": "the vacancy moves", "saddles_on_the_way": 2, "film's_change": {"furthest_move": "O by 2.38 Å", "move_over_0.5_Å": "5 O and 1 In", "bonds_broken": "5 In–O and 3 Zn–O", "bonds_made": "3 In–O and 4 Zn–O"}, "saddle": {"its_unstable_mode_moves_most": "O", "moving_O's_metals": "In at 1.96 Å (5 O), In at 1.96 Å (5 O)", "atoms_within_3.5_Å_of_the_moving_O_xyz": "O 0.00 0.00 0.00; In -1.80 -0.46 -0.62; In 1.31 -1.21 0.83; O 0.57 2.56 0.69; O -2.06 1.58 -0.86; O 2.25 0.56 1.72; O 1.04 -2.50 -1.05; In -1.58 2.57 0.94; O -1.83 -2.57 0.00; In 1.37 -1.09 -2.69; Si 1.67 2.10 1.81; O 2.81 0.13 -1.81", "imaginary_wavenumber_cm⁻¹": 160}, "end": {"metals_about_the_emptied_site": "In2Zn"}, "end_over_the_start_eV": {"r²SCAN": 0.96, "HSE06": 0.85, "DD-PBE0": 0.84, "HISS": 0.81, "HSE06, relaxed": 0.85}, "barrier_eV": {"r²SCAN": 1.53, "HSE06": 1.45, "DD-PBE0": 1.44, "HISS": 1.45, "HSE06, relaxed": 1.44}, "barrier's_range_across_methods": {"eV": 0.09, "percent_of_their_mean": 6}, "zero-point_change_eV": 0.03, "rates": {"100 °C": {"prefactor_THz": 9.0, "log10_of_the_rate_per_second": {"r²SCAN": -7.7, "HSE06": -6.6, "DD-PBE0": -6.5, "HISS": -6.7, "HSE06, relaxed": -6.5}, "range_in_decades": 1.2}, "250 °C": {"prefactor_THz": 11.0, "log10_of_the_rate_per_second": {"r²SCAN": -1.7, "HSE06": -0.9, "DD-PBE0": -0.9, "HISS": -0.9, "HSE06, relaxed": -0.8}, "range_in_decades": 0.9}, "400 °C": {"prefactor_THz": 12.0, "log10_of_the_rate_per_second": {"r²SCAN": 1.7, "HSE06": 2.3, "DD-PBE0": 2.3, "HISS": 2.2, "HSE06, relaxed": 2.3}, "range_in_decades": 0.7}}}, {"hop": "the vacancy moves", "saddles_on_the_way": 2, "film's_change": {"furthest_move": "O by 2.23 Å", "move_over_0.5_Å": "7 O, 2 Zn and 2 In", "bonds_broken": "6 In–O and 6 Zn–O", "bonds_made": "4 In–O and 6 Zn–O"}, "saddle": {"its_unstable_mode_moves_most": "O", "moving_O's_metals": "In at 2.07 Å (6 O), In at 2.19 Å (6 O)", "atoms_within_3.5_Å_of_the_moving_O_xyz": "O 0.00 0.00 0.00; In -1.54 1.26 -0.59; In 0.85 -1.89 -0.70; O 2.54 -0.94 0.08; In -1.98 -1.41 1.41; O -1.61 -0.41 -2.31; O -2.54 0.53 1.25; In 2.49 0.62 -1.47; In 1.32 2.41 1.24; O 1.37 -0.82 -2.58; O 0.10 1.51 2.65; Si -2.00 -1.93 -1.92; O 0.46 -3.21 1.05; O -2.84 -1.86 -0.54", "imaginary_wavenumber_cm⁻¹": 177}, "end": {"metals_about_the_emptied_site": "In3"}, "end_over_the_start_eV": {"r²SCAN": 1.33, "HSE06": 1.26, "DD-PBE0": 1.23, "HISS": 1.15, "HSE06, relaxed": 1.24}, "barrier_eV": {"r²SCAN": 1.74, "HSE06": 1.7, "DD-PBE0": 1.69, "HISS": 1.67, "HSE06, relaxed": 1.68}, "barrier's_range_across_methods": {"eV": 0.07, "percent_of_their_mean": 4}, "zero-point_change_eV": 0.02, "rates": {"100 °C": {"prefactor_THz": 4.0, "log10_of_the_rate_per_second": {"r²SCAN": -10.9, "HSE06": -10.3, "DD-PBE0": -10.2, "HISS": -9.9, "HSE06, relaxed": -10.1}, "range_in_decades": 0.9}, "250 °C": {"prefactor_THz": 4.5, "log10_of_the_rate_per_second": {"r²SCAN": -4.1, "HSE06": -3.7, "DD-PBE0": -3.6, "HISS": -3.4, "HSE06, relaxed": -3.6}, "range_in_decades": 0.7}, "400 °C": {"prefactor_THz": 4.8, "log10_of_the_rate_per_second": {"r²SCAN": -0.3, "HSE06": 0.0, "DD-PBE0": 0.0, "HISS": 0.2, "HSE06, relaxed": 0.1}, "range_in_decades": 0.5}}}], "notes": ["The search ended while the defect was still finding lower forms, so few of this one's hops were tried."]}, {"charge": "0", "start": {"vacant_O_site_in_the_perfect_film": {"its_metals_(and_how_many_O_each_has)": "In at 2.04 Å (6 O), In at 2.05 Å (6 O), In at 2.20 Å (7 O)", "Bader_charge_e": -1.29, "electron's_potential_energy_over_the_mean_at_O_eV": 1.0}, "trapped_electrons": {"of_the_highest_filled_level": "In with 5 O has 17% (and gains 0.51 e), In with 5 O has 17% (and gains 0.49 e)", "closest_of_those_metals": "In–In at 3.07 Å, against 3.68 in the perfect film"}}, "search": "13 relaxations at neighbouring places, 15 NEBs and 13 saddles", "ionising": "It can give electrons to the conduction band. In r²SCAN the lowest such way found has its top 0.00 eV over the start. That is only an upper bound, and has no rate, since the band lies well over its true edge at this k-point.", "hops": "None with a converged saddle and its electrons trapped all the way was found within about 3.5 eV, which doesn't show that there is none.", "notes": ["The search went on past any minimum in which its electrons stayed on the same two metals, or in the same lone pair of a Sn, Sb or Ge, and counted that as its own site."]}], "note_on_the_runs": "A run of rough relaxations has up to four, with the time of all and the steps of the longest.", "run_times": ["rough r²SCAN relaxations of a search, in our DFT code, 7 runs (144 atoms): 139 to 768 s each on 4 vCPUs (AMD EPYC, Intel Xeon).", "rough r²SCAN bands, with their saddles and descents, in our DFT code, 33 runs (144 atoms): 116 to 2,182 s each on 4 vCPUs (AMD EPYC, AMD EPYC 9755, Intel Xeon).", "r²SCAN saddle search and single point, in our DFT code, 5 runs (144 atoms): 232 to 639 s each on 8 vCPUs (AMD EPYC, Intel Xeon).", "a rough r²SCAN saddle and its descents, in our DFT code (144 atoms): 863 s on 4 vCPUs (Intel Xeon).", "single points in HSE06, DD-PBE0, HISS, with the search for lower states, in our DFT code, 4 runs (144 atoms): 34 to 37 s each on one H100.", "HSE06 saddle search and single point, in our DFT code, 2 runs (144 atoms): 23 to 26 s each on one H100.", "r²SCAN relaxation and single point, in our DFT code, 5 runs (144 atoms): 201 to 613 s each on 8 vCPUs (AMD EPYC, AMD EPYC 9755, Intel Xeon).", "HSE06 relaxation and single point, in our DFT code, 2 runs (144 atoms): 20 to 27 s each on one H100.", "the whole cell's rough r²SCAN force constants, by finite differences, in our DFT code, 5 runs (144 atoms): 112 to 137 s each on one H100.", "single points in HSE06, DD-PBE0, HISS, with the search for lower states, in our DFT code, 4 runs (144 atoms): 651 to 1,017 s each on 16 vCPUs (AMD EPYC, Intel Xeon).", "HSE06 saddle search and single point, in our DFT code, 2 runs (144 atoms): 573 to 1,673 s each on 16 vCPUs (Intel Xeon).", "HSE06 relaxation and single point, in our DFT code, 2 runs (144 atoms): 388 to 760 s each on 16 vCPUs (AMD EPYC, Intel Xeon)."]}